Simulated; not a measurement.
{"formula": "Ra2YO3Cl", "space_group": "P4/nmm", "property": "band gap", "method": {"name": "HSE06, without phonons or spin–orbit coupling, but for the values that name the coupling", "program": "dft", "known_error": "In our tests on crystals other than halides to which it gave 4 to 6 eV, HSE06 missed 14 measured band gaps by 0.4 eV on average, nearly always too narrow, and 28 edges of absorption by as much, either way."}, "notes": ["The change that spin–orbit coupling makes to the gap is from HSE06 made self-consistent with it.", "The remaining notes are on the crystal's structure and ground state.", "Nearly all the compounds of Ra from which the hull is built are copies of like elements' compounds, so a missing competing phase is likelier than usual."], "structure": {"origin_choice": 2, "cell": {"a": 4.453, "c": 15.28}, "sites": [["Ra", "2c", 0.25, 0.25, 0.0953], ["Ra", "2c", 0.25, 0.25, 0.3532], ["Y", "2c", 0.25, 0.25, 0.7822], ["O", "2c", 0.25, 0.25, 0.9225], ["O", "4f", 0.75, 0.25, 0.2395], ["Cl", "2c", 0.25, 0.25, 0.5773]], "relaxed_in": "r²SCAN", "starting_structure": "a guess, made by putting other elements into another crystal's structure, with its cell estimated from like compounds, by learned potentials and a fit to DFT's volumes"}, "values": {"band_gap_eV": 4.82, "gap_type": "indirect", "valence_top_at": "M", "conduction_bottom_at": "Γ", "least_direct_gap_eV": 4.88, "least_direct_gap_at": "Γ", "band_gap_with_spin_orbit_eV": 4.82, "gap_type_with_spin_orbit": "indirect, but nearly direct", "least_direct_gap_with_spin_orbit_eV": 4.84}, "ground_state": {"method": "r²SCAN", "program": "dft", "energy_above_hull_meV_per_atom": 0, "band_gap_eV": 4.02, "band_gap_with_spin_orbit_eV": 4.02, "magnetic_order": "none"}, "run_times": {"this_property": ["HSE06 single point with band energies (14 atoms, 18 k-points, bands at 4 k-points): 10 s on 16 vCPUs (Intel Xeon).", "HSE06 single point (14 atoms, 16 k-points): 11 s on 16 vCPUs (Intel Xeon).", "HSE06+SOC single point (14 atoms, 16 k-points): 2.9 min on 32 vCPUs (Intel Xeon).", "Together these used 99 vCPU-minutes."]}}